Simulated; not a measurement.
{"formula": "Ga7S10", "space_group": "R32", "property": "Raman spectrum", "method": {"name": "harmonic modes at Γ, from force constants, Born charges and Raman tensors by perturbation theory in r²SCAN, with Placzek's formula for a powder's areas at 532 nm and 300 K, off resonance", "program": "The DFT code, with our own scripts for the modes, their symmetries and their areas", "known_error": "In our tests on 40 insulators, half of 110 measured Raman lines were met within 1.4%, and nine in ten within 7%; the line of largest area was the one that is measured strongest in 8 of 10 crystals (whose spectra we took from memory), and no efficiency was set against a measured one."}, "notes": ["Strongest means of largest area. Widths aren't calculated, and a narrow line may stand taller.", "Only a few kinds of bond are examined in naming a mode's motion, so it may also stretch others.", "The remaining notes are on the crystal's structure and ground state.", "The gap in r²SCAN is typically 20 to 30% too narrow, by our tests."], "caution": "Some of these results are doubtful; see the notes after them.", "structure": {"cell": {"a": 12.852, "c": 16.15}, "sites": [["Ga", "6c", 0, 0, 0.0759], ["Ga", "18f", 0.0073, 0.4177, 0.7498], ["Ga", "18f", 0.0781, 0.1937, 0.2732], ["S", "6c", 0, 0, 0.3257], ["S", "9d", 0.5796, 0, 0], ["S", "9e", 0.1835, 0, 0.5], ["S", "18f", 0.0322, 0.4632, 0.3889], ["S", "18f", 0.0638, 0.8754, 0.1338]], "relaxed_in": "r²SCAN", "starting_structure": "a guess, made by putting other elements into another crystal's structure, and relaxing or resizing it with learned potentials"}, "values": {"lines_allowed_by_symmetry": 49, "strongest_line_cm-1": 342, "strongest_line_percent_of_area": 14, "strongest_line_efficiency_1e-9_per_cm_per_sr": 350, "total_efficiency_1e-9_per_cm_per_sr": 2500, "lines": [{"frequency_cm-1": 61, "symmetry": "A1", "area_percent_of_strongest": 37, "kinetic_energy_and_motion": "Ga 62%, S 38%"}, {"frequency_cm-1": 70, "symmetry": "E", "area_percent_of_strongest": 5, "kinetic_energy_and_motion": "Ga 65%, S 35%"}, {"frequency_cm-1": 73, "symmetry": "E", "area_percent_of_strongest": 11, "kinetic_energy_and_motion": "Ga 64%, S 36%"}, {"frequency_cm-1": 85, "symmetry": "E", "area_percent_of_strongest": "<1", "kinetic_energy_and_motion": "Ga 65%, S 35%"}, {"frequency_cm-1": 94, "symmetry": "A1", "area_percent_of_strongest": 16, "kinetic_energy_and_motion": "Ga 64%, S 36%"}, {"frequency_cm-1": 95, "symmetry": "E", "area_percent_of_strongest": 5, "kinetic_energy_and_motion": "Ga 76%, S 24%"}, {"frequency_cm-1": 100, "symmetry": "E", "area_percent_of_strongest": 3, "kinetic_energy_and_motion": "Ga 68%, S 32%"}, {"frequency_cm-1": 102, "symmetry": "E", "area_percent_of_strongest": 15, "kinetic_energy_and_motion": "Ga 68%, S 32%"}, {"frequency_cm-1": 105, "symmetry": "E", "area_percent_of_strongest": 12, "kinetic_energy_and_motion": "S 74%, Ga 26%"}, {"frequency_cm-1": 112, "symmetry": "E", "area_percent_of_strongest": 4, "kinetic_energy_and_motion": "Ga 68%, S 32%"}, {"frequency_cm-1": 117, "symmetry": "A1", "area_percent_of_strongest": 70, "kinetic_energy_and_motion": "Ga 76%, S 24%"}, {"frequency_cm-1": 118, "symmetry": "E", "area_percent_of_strongest": "<1", "kinetic_energy_and_motion": "Ga 75%, S 25%"}, {"frequency_cm-1": 126, "symmetry": "A1", "area_percent_of_strongest": 16, "kinetic_energy_and_motion": "Ga 57%, S 43%"}, {"frequency_cm-1": 127, "symmetry": "E", "area_percent_of_strongest": 4, "kinetic_energy_and_motion": "Ga 66%, S 34%"}, {"frequency_cm-1": 135, "symmetry": "E", "area_percent_of_strongest": 9, "kinetic_energy_and_motion": "Ga 69%, S 31%"}, {"frequency_cm-1": 141, "symmetry": "E", "area_percent_of_strongest": "<1", "kinetic_energy_and_motion": "S 69%, Ga 31%"}, {"frequency_cm-1": 148, "symmetry": "E", "area_percent_of_strongest": 10, "kinetic_energy_and_motion": "Ga 63%, S 37%"}, {"frequency_cm-1": 154, "symmetry": "E", "area_percent_of_strongest": 8, "kinetic_energy_and_motion": "Ga 62%, S 38%"}, {"frequency_cm-1": 166, "symmetry": "A1", "area_percent_of_strongest": 13, "kinetic_energy_and_motion": "Ga 61%, S 39%"}, {"frequency_cm-1": 178, "symmetry": "A1", "area_percent_of_strongest": 19, "kinetic_energy_and_motion": "Ga 64%, S 36%"}, {"frequency_cm-1": 180, "symmetry": "E", "area_percent_of_strongest": "<1", "kinetic_energy_and_motion": "Ga 68%, S 32%"}, {"frequency_cm-1": 222, "symmetry": "A1", "area_percent_of_strongest": 63, "kinetic_energy_and_motion": "Ga 53%, S 47%"}, {"frequency_cm-1": 260, "symmetry": "E", "area_percent_of_strongest": "<1", "kinetic_energy_and_motion": "S 72%, Ga 28%; stretches Ga–S"}, {"frequency_cm-1": 261, "symmetry": "A1", "area_percent_of_strongest": 54, "kinetic_energy_and_motion": "S 61%, Ga 39%"}, {"frequency_cm-1": 270, "symmetry": "E", "area_percent_of_strongest": "<1", "kinetic_energy_and_motion": "S 68%, Ga 32%; stretches Ga–S"}, {"frequency_cm-1": 275, "symmetry": "A1", "area_percent_of_strongest": "<1", "kinetic_energy_and_motion": "Ga 52%, S 48%; stretches Ga–S"}, {"frequency_cm-1": 277, "symmetry": "E", "area_percent_of_strongest": 10, "kinetic_energy_and_motion": "S 81%, Ga 19%; stretches Ga–S"}, {"frequency_cm-1": 285, "symmetry": "E", "area_percent_of_strongest": 1, "kinetic_energy_and_motion": "S 77%, Ga 23%; stretches Ga–S"}, {"frequency_cm-1": 289, "symmetry": "A1", "area_percent_of_strongest": 41, "kinetic_energy_and_motion": "S 81%, Ga 19%; stretches Ga–S"}, {"frequency_cm-1": 299, "symmetry": "E", "area_percent_of_strongest": "<1", "kinetic_energy_and_motion": "S 84%, Ga 16%; stretches Ga–S"}, {"frequency_cm-1": 306, "symmetry": "E", "area_percent_of_strongest": 7, "kinetic_energy_and_motion": "S 78%, Ga 22%; stretches Ga–S"}, {"frequency_cm-1": 307, "symmetry": "A1", "area_percent_of_strongest": 79, "kinetic_energy_and_motion": "S 83%, Ga 17%; stretches Ga–S"}, {"frequency_cm-1": 315, "symmetry": "E", "area_percent_of_strongest": "<1", "kinetic_energy_and_motion": "S 78%, Ga 22%; stretches Ga–S"}, {"frequency_cm-1": 320, "symmetry": "E", "area_percent_of_strongest": 2, "kinetic_energy_and_motion": "S 82%, Ga 18%; stretches Ga–S"}, {"frequency_cm-1": 325, "symmetry": "E", "area_percent_of_strongest": "<1", "kinetic_energy_and_motion": "S 84%, Ga 16%; stretches Ga–S"}, {"frequency_cm-1": 333, "symmetry": "E", "area_percent_of_strongest": 4, "kinetic_energy_and_motion": "S 79%, Ga 21%; stretches Ga–S"}, {"frequency_cm-1": 336, "symmetry": "E", "area_percent_of_strongest": 3, "kinetic_energy_and_motion": "S 83%, Ga 17%; stretches Ga–S"}, {"frequency_cm-1": 340, "symmetry": "A1", "area_percent_of_strongest": 17, "kinetic_energy_and_motion": "S 66%, Ga 34%; stretches Ga–S"}, {"frequency_cm-1": 342, "symmetry": "A1", "area_percent_of_strongest": 100, "kinetic_energy_and_motion": "S 90%; stretches Ga–S"}, {"frequency_cm-1": 345, "symmetry": "E", "area_percent_of_strongest": 2, "kinetic_energy_and_motion": "S 84%, Ga 16%; stretches Ga–S"}, {"frequency_cm-1": 349, "symmetry": "E", "area_percent_of_strongest": 5, "kinetic_energy_and_motion": "S 83%, Ga 17%; stretches Ga–S"}, {"frequency_cm-1": 358, "symmetry": "E", "area_percent_of_strongest": 6, "kinetic_energy_and_motion": "S 80%, Ga 20%; stretches Ga–S"}, {"frequency_cm-1": 360, "symmetry": "A1", "area_percent_of_strongest": 17, "kinetic_energy_and_motion": "S 69%, Ga 31%; stretches Ga–S"}, {"frequency_cm-1": 371, "symmetry": "E", "area_percent_of_strongest": 7, "kinetic_energy_and_motion": "S 65%, Ga 35%; stretches Ga–S"}, {"frequency_cm-1": 376, "symmetry": "A1", "area_percent_of_strongest": 3, "kinetic_energy_and_motion": "S 77%, Ga 23%; stretches Ga–S"}, {"frequency_cm-1": 393, "symmetry": "E", "area_percent_of_strongest": 13, "kinetic_energy_and_motion": "S 71%, Ga 29%; stretches Ga–S"}, {"frequency_cm-1": 398, "symmetry": "E", "area_percent_of_strongest": 3, "kinetic_energy_and_motion": "S 77%, Ga 23%; stretches Ga–S"}, {"frequency_cm-1": 400, "symmetry": "E", "area_percent_of_strongest": 4, "kinetic_energy_and_motion": "S 67%, Ga 33%; stretches Ga–S"}, {"frequency_cm-1": 405, "symmetry": "A1", "area_percent_of_strongest": 13, "kinetic_energy_and_motion": "S 63%, Ga 37%; stretches Ga–S"}], "optical_modes_by_where_symmetry_allows_them": {"Raman": "16A1", "infrared": "17A2", "Raman and infrared": "33E"}, "mean_electronic_permittivity": 5.23}, "ground_state": {"method": "r²SCAN", "program": "dft", "energy_above_hull_meV_per_atom": 5, "magnetic_order": "none"}, "notes_on_the_results": {"notes": ["The line at 307 cm⁻¹ is 79% as strong as the strongest, so the calculation's error could make them change places.", "In the vibration at 342 cm⁻¹, with the largest move of an atom taken as 0.1 Å, the first-order changes of length include −0.04 to +0.08 Å for Ga–S (2.21 to 2.35 Å long, and changing most at 2.32) and +0.05 Å for Ga–Ga (2.45 Å long).", "For the three strongest lines, the sites with at least 15% of the kinetic energy are: S4 (69%) in the A1 line at 342 cm⁻¹; S4 (59%) in the A1 line at 307 cm⁻¹; Ga2 (60%) and Ga3 (15%) in the A1 line at 117 cm⁻¹. An element's sites are numbered in the structure's order.", "With a least direct gap of only 2.70 eV in r²SCAN, the Raman strengths are rough, and in our test a gap of 1.2 eV gave ZnO the wrong strongest line. They grow fast as a gap narrows, so any error in the gap shows in them, and a laser of 2.33 eV that is near the real gap, or above it, gives other strengths, by resonance.", "Polar modes are given at their transverse frequencies, with only the Raman area that is scattered within about 15 cm⁻¹ of those. Their longitudinal and oblique waves scatter at other frequencies, up to 418 cm⁻¹, and are left out of the lines, the total and the shares.", "A separate calculation of its harmonic spectrum, by frozen waves, found no imaginary mode at its own wavevectors."]}, "run_times": {"this_property": ["r²SCAN DFPT Γ-point phonons, permittivity and Born charges with their ground state (34 atoms, 3×3×3 k-mesh, further k-points of its own for the field's response): 5.0 min on 16 vCPUs (AMD EPYC).", "r²SCAN DFPT Raman tensors and χ⁽²⁾ with their ground state (34 atoms, 3×3×3 k-mesh, 4×4×4 k-mesh for the density and further k-points of its own for the field's response): 14 min on 16 vCPUs (AMD EPYC).", "Together these used 5.0 vCPU-hours."]}}